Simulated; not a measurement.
{"title": "Diffusion of In through Ni₃Si, as an interstitial", "series": ["Guests in Ni₃Si, between the sites", "In in silicides, between the sites"], "method": "Plane-wave PAW DFT in our DFT code, in a neutral periodic cell of the ideal crystal, of fixed size, at 0 K, with no zero-point energy or spin–orbit coupling. The learned potential PET-MAD-S 1.6 proposed starting structures, and gives none of the values. r²SCAN relaxed them with quicker settings: a 2×2×2 k-mesh, a smearing of 0.2 eV, coarser grids, larger cores for a host's late metals, and plane waves that fade out around 390 eV. r²SCAN's energies are single points at those structures, on a 7×7×7 mesh (interpolated from a coarser one) with that cutoff at 510 eV and a search for lower electronic and magnetic states, and are extrapolated from a smearing of 0.1 eV to none. PBEsol, RPBE and optB86b-vdW gave single points on the coarse mesh, with spin only where r²SCAN has moments and with those structures stretched to each one's own lattice, and take r²SCAN's correction for the mesh.", "search": "The potential found 14 forms and tried 107 paths between them. r²SCAN then made 25 relaxations, screened the saddles that could matter by single points, and made 9 climbing-image elastic bands, from bent starts. No saddle's vibrations were calculated. The search lets the guest push out a host atom that stays near, but adds no other defect to the ideal crystal. This is diffusion through the perfect lattice, while in a real film grain boundaries are often much faster.", "definitions": "The migration barrier is the highest saddle of the lowest path found on which the guest can travel without end, over the defect's lowest form. The highest saddle over the guest's own element is the solution energy plus the barrier. The guest comes from body-centred tetragonal In. A relaxation volume is by how much the defect would swell a free crystal, and directions are on the conventional cell's three axes.", "known_errors": "Interstitials' barriers in compounds haven't been checked against measurements. In tests, a final mesh 1.6 times as dense moved 9 barriers by 0.01 eV on average (0.4% of their size, and 0.03 eV at most), and 21 vacancies' formation energies by 0.03 eV on average (1.4% of their size, and 0.13 eV at most). Cells of twice the size moved 14 barriers by 0.09 eV on average (3.0% of their size, and 0.39 eV at most), and 12 vacancies' formation energies by 0.07 eV on average (2.3% of their size, and 0.29 eV at most). VASP in our DFT code's place moved 7 barriers by 0.01 eV on average (0.3% of their size, and 0.02 eV at most), and 4 vacancies' formation energies by 0.01 eV on average (0.3% of their size, and 0.02 eV at most). The search can miss a lower path or form. Of 53 routes that a test searched again, twice as hard and with other potentials, 4 ended with a saddle or a resting form over 0.1 eV lower, and 2 with one that much higher, by up to 23% of the barrier. ", "doubts": ["Some of these results are doubtful; see the notes after them."], "host": {"name": "Ni₃Si", "structure": "Cu₃Au type", "space_group": "Pm-3m (221)", "r²SCAN lattice constants, Å": [3.464, 3.464, 3.464], "r²SCAN bulk modulus, GPa": 240, "supercell": "108 sites, at least 10.39 Å from their images", "formation energy, eV per atom": {"r²SCAN": -0.43, "PBEsol": -0.53, "RPBE": -0.43, "optB86b-vdW": -0.45}, "r²SCAN mean Bader charges, e": {"Ni": -0.16, "Si": 0.47}, "r²SCAN chemical potentials, in eV from the pure elements'": {"Ni-rich": {"Ni": 0.0, "Si": -1.74}, "Si-rich": {"Ni": -0.58, "Si": 0.0}}}, "values": {"migration barrier, eV": {"r²SCAN": 2.11, "PBEsol": 2.06, "RPBE": 1.81, "optB86b-vdW": 1.91}, "solution energy, eV": {"r²SCAN": 5.2, "PBEsol": 5.09, "RPBE": 4.63, "optB86b-vdW": 4.72}, "highest saddle over the guest's own element, eV": {"r²SCAN": 7.31, "PBEsol": 7.15, "RPBE": 6.43, "optB86b-vdW": 6.63}, "directions": "That barrier is for travel in all three dimensions.", "agreement": "r²SCAN, PBEsol, RPBE and optB86b-vdW put the migration barrier from 1.81 to 2.11 eV, a spread of 14% of r²SCAN's value."}, "rates": {"about": "Each is log₁₀ of a rate in s⁻¹, as ν exp(−E/kT) with that functional's energy. ν is 2.3 THz, the frequency in a sine-shaped well of the limiting hop's r²SCAN height, length and mass. That leaves out the entropy and the number of equivalent hops, which can add two or more decades, and an error of 0.1 eV is 0.75 decades at 400 °C.", "one interstitial's passages over the highest saddle": {"100 °C": {"r²SCAN": -16.1, "PBEsol": -15.5, "RPBE": -12.0, "optB86b-vdW": -13.4}, "400 °C": {"r²SCAN": -3.4, "PBEsol": -3.1, "RPBE": -1.2, "optB86b-vdW": -1.9}, "800 °C": {"r²SCAN": 2.5, "PBEsol": 2.7, "RPBE": 3.9, "optB86b-vdW": 3.4}}}, "the lowest form, in r²SCAN": {"form": "The guest is on a site of Ni, 0.1 Å from its centre. Empty or shared site: Ni (2.4 Å from the guest). An atom of Ni (2.6 Å from the guest) lies off the sites, 2.06 Å from an atom of Ni. An atom of Ni (2.6 Å from the guest) lies off the sites, 2.06 Å from an atom of Ni.", "guest's nearest atoms' distances, Å": {"Ni": [2.54, 2.54, 2.55, 2.55, 2.55, 2.55, 2.55, 2.57, 2.57], "Si": [2.71, 2.71, 2.72, 2.72]}, "guest's Bader charge, e": 0.63, "guest's Bader volume, Å³": 12.9, "guest's moment, μB": -0.01, "relaxation volume, Å³": 28.8, "atoms around the guest (x y z from it, Å)": "Ni 0.00 -1.87 -1.73; Ni 0.00 1.70 1.89; Ni -1.77 -1.83 0.04; Ni 1.77 -1.83 0.04; Ni -1.87 1.69 0.37; Ni 1.87 1.69 0.37; Ni 0.00 -1.81 1.80; Ni -1.03 1.65 -1.69; Ni 1.03 1.65 -1.69; Si -1.89 -0.08 1.95; Si 1.89 -0.08 1.95; Si 1.99 -0.29 -1.84; Si -1.99 -0.29 -1.84; Ni 0.00 3.33 0.00; Ni 0.00 -0.04 -3.36; Ni 3.48 -0.09 0.06; Ni -3.48 -0.09 0.06"}, "the highest saddle, in r²SCAN": {"on a hop in which": "the guest moves 2.49 Å, an atom of Ni moves 2.47 Å, an atom of Ni moves 2.46 Å, an atom of Ni moves 1.01 Å and an atom of Ni moves 1.01 Å", "guest's nearest atoms' distances, Å": {"Ni": [2.25, 2.25, 2.41, 2.41, 2.55, 2.55], "Si": [2.42, 2.42]}, "guest's Bader charge, e": 0.28, "guest's Bader volume, Å³": 13.6, "guest's moment, μB": 0.0, "relaxation volume, Å³": 33.0, "atoms around the guest (x y z from it, Å)": "Ni 0.52 -2.19 0.00; Ni -2.19 0.53 0.00; Ni 2.35 0.52 0.00; Ni 0.51 2.35 0.00; Si 0.56 0.56 -2.29; Si 0.56 0.56 2.29; Ni -1.31 -1.31 -1.74; Ni -1.31 -1.31 1.74; Ni 2.11 -1.25 1.71; Ni 2.11 -1.25 -1.71; Ni -1.26 2.11 1.71; Ni -1.26 2.11 -1.71; Ni -1.49 -3.13 0.00; Ni -3.14 -1.49 0.00"}, "path": {"about": "Energies here are r²SCAN's with the quicker settings, over form A, which is the lowest with the final ones. These hops can be repeated without end, and each round advances the guest by 2.0 Å along [1 -1 -1] on average.", "forms": {"A": {"energy, eV": 0.0, "form": "The guest is on a site of Ni, 0.1 Å from its centre. Empty or shared site: Ni (2.4 Å from the guest). An atom of Ni (2.6 Å from the guest) lies off the sites, 2.06 Å from an atom of Ni. An atom of Ni (2.6 Å from the guest) lies off the sites, 2.06 Å from an atom of Ni."}, "B": {"energy, eV": 0.37, "form": "The guest is on a site of Ni, 0.03 Å from its centre. Empty or shared site: Ni (3.4 Å from the guest). An atom of Ni (2.4 Å from the guest) lies off the sites, 2.03 Å from an atom of Ni. An atom of Ni (4.5 Å from the guest) lies off the sites, 2.03 Å from an atom of Ni."}}, "hops": [{"from": "A", "to": "B", "in which": "an atom of Ni moves 2.13 Å, an atom of Ni moves 1.09 Å and an atom of Ni moves 1.07 Å", "top, eV": 1.57}, {"from": "B", "to": "B", "in which": "the guest moves 2.49 Å, an atom of Ni moves 2.47 Å, an atom of Ni moves 2.46 Å, an atom of Ni moves 1.01 Å and an atom of Ni moves 1.01 Å", "top, eV": 2.1}, {"from": "B", "to": "A", "in which": "an atom of Ni moves 2.13 Å, an atom of Ni moves 1.09 Å and an atom of Ni moves 1.07 Å", "top, eV": 1.57}, {"from": "A", "to": "A", "in which": "an atom of Ni moves 1.01 Å", "top, eV": 0.2}]}, "notes_on_the_results": {"doubts": ["With the quicker settings r²SCAN also found a structure 0.37 eV under the lowest interstitial, in which the defect has come apart or disordered the host. It isn't counted."]}, "run_times": ["r²SCAN relaxation of the perfect supercell, in our DFT code (108 atoms): 38 s on 16 vCPUs (AMD EPYC).", "r²SCAN single points at the full cutoff, on the fine mesh with a search for lower electronic states, and on the coarse mesh, in our DFT code, 3 runs (108 to 109 atoms): 49 to 80 s each on one H100.", "single points in PBEsol, RPBE, optB86b-vdW, in our DFT code, 2 runs (108 to 109 atoms): 28 s each on one H100.", "relaxations of a reference crystal or molecule in each functional, in our DFT code, 8 runs (1 to 8 atoms): 6 to 20 s each on 8 vCPUs (AMD EPYC).", "a search for forms and paths with the learned potential PET-MAD-S 1.6, which only proposes structures (109 atoms): 4,152 s on 8 vCPUs (Intel Xeon).", "a stretch of the search for the lowest path, which is many r²SCAN relaxations and elastic bands, in our DFT code (109 atoms): 255 s on one H100."]}